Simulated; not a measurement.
{"material": "P-42m AgIn₅Se₈(001) on R-3m KErS₂(10-14)", "family": "junctions of semiconductors and insulators", "design": {"substrate": "KErS2", "film": "AgIn5Se8", "fit": 1}, "method": "One abrupt interface between two stoichiometric slabs in vacuum, at 0 K, with the film strained to the substrate. Indices are on the axes of each space group's standard setting. Each crystal was relaxed beforehand in r²SCAN+rVV10 in VASP. The learned potential PET-MAD ranked its faces and endings, and with D3 chose the arrangement, and but for magnetic metals and some other magnets set the film's thinning and inner displacements and each slab's far face, which DFT holds as they are. r²SCAN+rVV10 in our DFT code (PAW, 480 eV, dipole correction) relaxed up to 6 Å on each side of the interface, and the same atoms of each slab alone, for up to three pairs of endings. The values are those of the pair with the highest work of separation less the cost of its two cuts, which is the potential's less what the bare slabs gain in DFT. Band edges are those of the unstrained bulk crystals in HSE06, plus any spin–orbit shift from r²SCAN in VASP, lined up by the atoms' potentials in each slab's middle, and followed to the interface along any field there.", "check_against_measurements": {"summary": "The valence offsets were compared with published measurements on 103 pairs, whatever face was measured, and the conduction offsets on 40, many of them derived from measured gaps. They were 0.91 and 0.93 eV off (root mean square). Half of the valence offsets were within 0.38 eV, but 19 missed by over 1 eV, and the worst by 3.9 eV. Sorted afterwards, those with a face that is said to be made neutral by a partly filled plane, or with a warning of a field, did no better than predicting no change, and those with a gap of over 6 eV were about 1.2 eV off. The work and the dipole are unchecked. About a fifth of the library was added after this comparison: most of its magnets, ordered alloys and semimetals, every crystal of over 24 atoms, and those with Pr, Nd or a noble gas.", "properties": {"valence offset": {"bar": "missed, with a mean error in a change of 0.92 eV, against a bar of 0.35 and 1.76 for predicting no change", "least_change_taken_as_resolved": "0.95 eV"}, "conduction offset": {"bar": "missed, with a mean error in a change of 0.70 eV, against a bar of 0.35 and 1.42 for predicting no change", "least_change_taken_as_resolved": "0.95 eV"}}}, "known_limit": "Where our DFT code holds a lanthanide's 4f shell in the core, it uses pslibrary's PAW files with an added f projector. That projector was set by agreement with VASP, so a repeat in VASP isn't wholly independent.", "warnings": ["The 4f electrons of Er are held in the core, as for a trivalent atom, by pslibrary's PAW files with an added f projector that was set by agreement with VASP.", "Nothing tests how far the two crystals would react in time, or whether this interface could be grown. Other faces, endings or oxygen contents can give very different values."], "caution": "Some of these results are doubtful; see the notes after them.", "substrate": {"formula": "KErS2", "space_group": "R-3m", "lattice_lengths_A": [3.98, 3.98, 21.797], "face": "(10-14)", "cells_in_the_ending": 1, "outer_planes_before_relaxing": "KErS, S at 0.4 Å, KErS at 3.0 Å", "on_the_relaxed_bare_face": "each element's outermost atom lies at a depth of 0.0 Å for K, 0.0 Å for S and 0.4 Å for Er", "hse06_gap_eV": 3.2, "r2scan_rvv10_gap_without_spin_orbit_coupling_eV": 2.67, "spin_orbit_coupling_included": true, "bare_ionisation_energy_eV": 5.35, "bare_electron_affinity_eV": 2.15}, "film": {"formula": "AgIn5Se8", "space_group": "P-42m", "lattice_lengths_A": [5.809, 5.809, 11.733], "face": "(001)", "cells_in_the_ending": 2, "outer_planes_before_relaxing": "Ag, Se₄ at 1.4 Å, In₄ at 2.9 Å", "on_the_relaxed_bare_face": "each element's outermost atom lies at a depth of 0.0 Å for Ag, 0.1 Å for Se and 1.7 Å for In", "note": "The lattice lengths are the unstrained crystal's, and the bare levels the strained film's.", "hse06_gap_eV": 1.18, "r2scan_rvv10_gap_without_spin_orbit_coupling_eV": 0.64, "spin_orbit_coupling_included": true, "bare_ionisation_energy_eV": 6.05, "bare_electron_affinity_eV": 4.87}, "fit": "4 cells of AgIn₅Se₈(001) on 4 of KErS₂(10-14), with [010] along [4-40-1], in 136.8 Å² and 224 atoms; the film is strained by +4.6% and −3.1% in the plane and −0.6% along its normal", "values": {"valence_offset_eV": -0.15, "conduction_offset_eV": -2.16, "work_of_separation_J_per_m2": 0.47, "shortest_distance_across_A": 2.55, "interface_dipole_eV": 0.56, "alignment": "between types I and II, as the two valence edges are nearly level"}, "standard_errors": {}, "definitions": {"valence_offset_eV": "The film's valence edge less the substrate's.", "conduction_offset_eV": "The film's conduction edge less the substrate's.", "work_of_separation_J_per_m2": "The energy to part the interface into two relaxed slabs, with the film still strained.", "shortest_distance_across_A": "The shortest distance between an atom of the substrate and one of the film.", "interface_dipole_eV": "How far joining raises the film's levels against the substrate's, from where a common vacuum level puts them."}, "search": ["the learned potential PET-MAD, with D3's dispersion, relaxed 32 placings, and has a work of separation of 0.53 J/m² for this one", "KErS₂ ends, before relaxing and in one cell of its face, in KErS, S at 0.4 Å, KErS at 3.0 Å", "AgIn₅Se₈(001) is made neutral by a partly filled outer plane, and ends, before relaxing and in 2 cells of its face, in Ag, Se₄ at 1.4 Å, In₄ at 2.9 Å", "the potential has no spin, and was given Y in place of Er"], "other_endings": [], "bonding": "shortest distance across 2.55 Å (Ag–S, the film's atom first); contacts within 1.17 times their covalent radii and 0.7 Å of both atoms' shortest: Ag–S 2.2 per nm² at 2.55–2.71 Å, Ag–Er 0.7 per nm² at 3.03 Å, Se–Er 2.9 per nm² at 3.10–3.30 Å, Se–K 2.9 per nm² at 3.16–3.23 Å, Ag–K 1.5 per nm² at 3.21–3.32 Å", "structure": {"cell_A": [[7.959, 8.597, 0.0], [-7.959, 8.597, 0.0], [0.0, 0.0, 56.0]], "symbols": "S K Er S S K Er S S K Er S S K Er S S K Er S S K Er S S K Er S S K Er S S K Er S S K Er S S K Er S S K Er S S K Er S S K Er S S K Er S S K Er S S K Er S S K Er S S K Er S S K Er S S K Er S S K Er S S K Er S S K Er S S K Er S S K Er S S K Er S S K Er S Ag Se Se Se Se In In In In Se Se Se Se In In Se Se Se Se In In In In Se Se Se Se Ag Ag Se Se Se Se In In In In Se Se Se Se In In Se Se Se Se In In In In Se Se Se Se Ag Ag Se Se Se Se In In In In Se Se Se Se In In Se Se Se Se In In In In Se Se Se Se Ag Ag Se Se Se Se In In In In Se Se Se Se In In Se Se Se Se In In In In Se Se Se Se Ag", "substrate_atoms": 112, "positions_from_the_learned_potential_A": [[5.97, 8.5, 7.15], [3.99, 6.03, 7.16], [-3.98, 10.24, 7.55], [-1.99, 12.16, 7.51], [-3.98, 10.36, 10.2], [5.97, 7.91, 10.27], [-1.99, 12.28, 10.26], [3.98, 5.53, 10.44], [-1.99, 12.27, 13.05], [-3.98, 9.83, 13.23], [3.98, 5.53, 13.23], [5.97, 7.38, 13.42], [3.98, 5.51, 15.96], [-1.99, 11.67, 16.15], [5.97, 7.37, 16.15], [-3.98, 9.22, 16.33], [5.97, 7.36, 18.87], [3.98, 4.91, 19.06], [-3.98, 9.21, 19.06], [-1.99, 11.07, 19.24], [-3.96, 9.18, 21.8], [5.98, 6.79, 22.02], [-1.99, 11.07, 22.04], [3.98, 4.37, 22.13], [-2.05, 11.11, 24.84], [-3.99, 8.53, 24.85], [3.97, 4.5, 24.86], [-2.0, 14.82, 25.05], [1.99, 8.5, 7.15], [0.01, 6.03, 7.16], [0.0, 1.64, 7.55], [1.99, 3.56, 7.51], [0.0, 1.76, 10.2], [1.99, 7.91, 10.27], [1.99, 3.68, 10.26], [-0.0, 5.53, 10.44], [1.99, 3.67, 13.05], [0.0, 1.23, 13.23], [0.0, 5.53, 13.23], [1.99, 7.38, 13.42], [0.0, 5.51, 15.96], [1.99, 3.07, 16.15], [1.99, 7.37, 16.15], [0.0, 0.63, 16.33], [1.99, 7.36, 18.87], [0.0, 4.91, 19.06], [0.0, 0.61, 19.06], [1.99, 2.47, 19.24], [0.01, 0.59, 21.81], [1.99, 6.8, 22.05], [2.0, 2.45, 22.03], [0.02, 4.34, 22.1], [2.06, 2.5, 24.75], [-0.0, 0.09, 25.03], [0.02, 4.32, 24.79], [1.92, 6.21, 25.15], [-5.97, 8.5, 7.15], [0.01, 14.63, 7.16], [0.0, 10.24, 7.55], [1.99, 12.16, 7.51], [0.0, 10.36, 10.2], [-5.97, 7.91, 10.27], [1.99, 12.28, 10.26], [-0.0, 14.13, 10.44], [1.99, 12.27, 13.05], [0.0, 9.83, 13.23], [0.0, 14.12, 13.23], [-5.97, 7.38, 13.42], [0.0, 14.11, 15.96], [1.99, 11.67, 16.15], [-5.97, 7.37, 16.15], [0.0, 9.22, 16.33], [-5.97, 7.36, 18.87], [0.0, 13.51, 19.06], [0.0, 9.21, 19.06], [1.99, 11.07, 19.24], [-0.0, 9.21, 21.82], [-5.99, 6.76, 22.01], [1.99, 11.1, 22.06], [-0.03, 12.95, 22.17], [1.99, 11.15, 24.76], [0.02, 8.77, 24.96], [0.02, 13.08, 24.95], [2.01, 14.81, 25.06], [-1.99, 8.5, 7.15], [-3.97, 6.03, 7.16], [3.98, 10.24, 7.55], [-1.99, 3.56, 7.51], [3.98, 10.36, 10.2], [-1.99, 7.91, 10.27], [-1.99, 3.68, 10.26], [-3.98, 5.53, 10.44], [-1.99, 3.67, 13.05], [3.98, 9.83, 13.23], [-3.98, 5.53, 13.23], [-1.99, 7.38, 13.42], [-3.98, 5.51, 15.96], [-1.99, 3.07, 16.15], [-1.99, 7.37, 16.15], [3.98, 9.22, 16.33], [-1.99, 7.36, 18.87], [-3.98, 4.91, 19.06], [3.98, 9.21, 19.06], [-1.99, 2.47, 19.24], [3.97, 9.19, 21.82], [-1.96, 6.77, 22.04], [-2.01, 2.46, 22.03], [-3.96, 4.38, 22.15], [-1.99, 2.51, 24.73], [3.97, 8.72, 25.08], [-3.97, 4.44, 24.93], [-1.89, 6.18, 25.18], [4.08, 10.54, 48.85], [-1.45, 1.96, 48.63], [-5.83, 10.58, 48.7], [2.04, 6.22, 48.7], [5.63, 6.23, 48.63], [6.07, 8.4, 47.19], [-1.83, 4.21, 47.23], [2.09, 4.1, 47.25], [2.03, 8.29, 47.22], [0.14, 16.83, 45.5], [0.13, 4.25, 45.46], [-3.91, 12.54, 45.46], [4.04, 8.56, 45.5], [0.1, 1.95, 44.25], [4.08, 6.25, 44.25], [5.86, 10.54, 42.88], [-5.65, 10.55, 42.88], [1.88, 6.25, 42.88], [-1.67, 14.85, 42.88], [-1.89, 4.1, 41.28], [6.07, 8.4, 41.28], [2.09, 8.4, 41.28], [2.09, 4.1, 41.28], [-7.86, 8.6, 39.7], [0.1, 3.9, 39.7], [-3.88, 12.9, 39.7], [4.08, 8.2, 39.7], [4.09, 10.55, 38.49], [0.11, 6.25, 38.49], [-1.68, 1.95, 36.99], [-6.05, 10.55, 36.99], [2.29, 6.25, 36.99], [-2.07, 14.85, 36.99], [6.08, 8.4, 35.55], [-1.88, 4.1, 35.56], [2.1, 4.1, 35.55], [2.1, 8.4, 35.56], [0.12, 16.84, 33.82], [0.1, 4.26, 33.82], [-3.86, 12.54, 33.82], [4.08, 8.56, 33.82], [0.1, 1.95, 32.59], [4.08, 6.25, 32.59], [5.89, 10.58, 31.17], [-5.66, 10.59, 31.16], [1.86, 6.24, 31.22], [-1.65, 14.85, 31.26], [-1.94, 4.1, 29.5], [6.1, 8.42, 29.65], [2.17, 8.45, 29.72], [2.06, 4.15, 29.58], [0.1, 16.67, 28.11], [0.1, 3.74, 27.98], [4.08, 4.44, 28.02], [4.1, 8.15, 28.17], [0.02, 6.26, 27.14], [0.1, 14.84, 48.85], [-5.43, 6.26, 48.63], [-1.85, 6.28, 48.7], [-1.94, 10.52, 48.7], [1.65, 10.53, 48.63], [2.09, 12.69, 47.19], [-5.81, 8.51, 47.23], [-1.89, 8.4, 47.25], [-1.95, 12.59, 47.22], [4.12, 12.53, 45.5], [-3.85, 8.55, 45.46], [0.07, 8.24, 45.46], [0.06, 12.86, 45.5], [-3.88, 6.25, 44.25], [0.1, 10.55, 44.25], [1.88, 14.84, 42.88], [-1.67, 6.25, 42.88], [-2.1, 10.54, 42.88], [2.31, 10.55, 42.88], [-5.87, 8.4, 41.28], [2.09, 12.7, 41.28], [-1.89, 12.7, 41.28], [-1.89, 8.4, 41.28], [-3.88, 4.3, 39.7], [-3.88, 8.2, 39.7], [0.1, 8.6, 39.7], [0.1, 12.5, 39.7], [0.11, 14.85, 38.49], [-3.87, 10.55, 38.49], [-5.66, 6.25, 36.99], [-2.07, 6.25, 36.99], [-1.68, 10.55, 36.99], [1.91, 10.55, 36.99], [2.1, 12.7, 35.55], [-5.86, 8.4, 35.56], [-1.88, 8.4, 35.55], [-1.88, 12.7, 35.56], [4.09, 12.54, 33.82], [-3.88, 8.56, 33.82], [0.12, 8.24, 33.82], [0.1, 12.86, 33.82], [-3.88, 6.25, 32.59], [0.1, 10.55, 32.59], [1.95, 14.84, 31.1], [-1.7, 6.21, 31.13], [-2.11, 10.63, 31.2], [2.3, 10.64, 31.2], [-5.87, 8.47, 29.58], [2.08, 12.73, 29.47], [-1.84, 12.8, 29.59], [-1.88, 8.46, 29.7], [4.06, 12.37, 27.93], [-3.81, 8.29, 28.05], [0.14, 8.62, 28.17], [0.06, 12.41, 27.97], [-3.26, 10.68, 27.13]], "relaxed_positions_A": [[5.97, 8.5, 7.15], [3.99, 6.03, 7.16], [-3.98, 10.24, 7.55], [-1.99, 12.16, 7.51], [-3.98, 10.36, 10.2], [5.97, 7.91, 10.27], [-1.99, 12.28, 10.26], [3.98, 5.53, 10.44], [-1.99, 12.27, 13.05], [-3.98, 9.83, 13.23], [3.98, 5.53, 13.23], [5.97, 7.38, 13.42], [3.98, 5.51, 15.96], [-1.99, 11.67, 16.15], [5.97, 7.37, 16.15], [-3.98, 9.22, 16.33], [5.97, 7.36, 18.87], [3.98, 4.91, 19.06], [-3.98, 9.21, 19.06], [-1.99, 11.07, 19.24], [-3.96, 9.2, 21.77], [5.97, 6.79, 22.0], [-1.99, 11.06, 21.97], [3.98, 4.33, 22.12], [-2.03, 11.1, 24.78], [-4.0, 8.5, 24.78], [3.97, 4.46, 24.77], [-2.0, 14.76, 25.05], [1.99, 8.5, 7.15], [0.01, 6.03, 7.16], [0.0, 1.64, 7.55], [1.99, 3.56, 7.51], [0.0, 1.76, 10.2], [1.99, 7.91, 10.27], [1.99, 3.68, 10.26], [-0.0, 5.53, 10.44], [1.99, 3.67, 13.05], [0.0, 1.23, 13.23], [0.0, 5.53, 13.23], [1.99, 7.38, 13.42], [0.0, 5.51, 15.96], [1.99, 3.07, 16.15], [1.99, 7.37, 16.15], [0.0, 0.63, 16.33], [1.99, 7.36, 18.87], [0.0, 4.91, 19.06], [0.0, 0.61, 19.06], [1.99, 2.47, 19.24], [0.01, 0.61, 21.79], [1.98, 6.8, 22.0], [2.0, 2.43, 21.98], [0.02, 4.31, 22.08], [2.05, 2.49, 24.7], [-0.0, 0.08, 24.98], [0.02, 4.28, 24.7], [1.93, 6.15, 25.12], [-5.97, 8.5, 7.15], [0.01, 14.63, 7.16], [0.0, 10.24, 7.55], [1.99, 12.16, 7.51], [0.0, 10.36, 10.2], [-5.97, 7.91, 10.27], [1.99, 12.28, 10.26], [-0.0, 14.13, 10.44], [1.99, 12.27, 13.05], [0.0, 9.83, 13.23], [0.0, 14.12, 13.23], [-5.97, 7.38, 13.42], [0.0, 14.11, 15.96], [1.99, 11.67, 16.15], [-5.97, 7.37, 16.15], [0.0, 9.22, 16.33], [-5.97, 7.36, 18.87], [0.0, 13.51, 19.06], [0.0, 9.21, 19.06], [1.99, 11.07, 19.24], [-0.01, 9.23, 21.8], [-5.99, 6.76, 21.98], [1.99, 11.08, 22.01], [-0.03, 12.91, 22.16], [1.99, 11.15, 24.71], [0.02, 8.76, 24.91], [0.02, 13.06, 24.85], [2.01, 14.75, 25.06], [-1.99, 8.5, 7.15], [-3.97, 6.03, 7.16], [3.98, 10.24, 7.55], [-1.99, 3.56, 7.51], [3.98, 10.36, 10.2], [-1.99, 7.91, 10.27], [-1.99, 3.68, 10.26], [-3.98, 5.53, 10.44], [-1.99, 3.67, 13.05], [3.98, 9.83, 13.23], [-3.98, 5.53, 13.23], [-1.99, 7.38, 13.42], [-3.98, 5.51, 15.96], [-1.99, 3.07, 16.15], [-1.99, 7.37, 16.15], [3.98, 9.22, 16.33], [-1.99, 7.36, 18.87], [-3.98, 4.91, 19.06], [3.98, 9.21, 19.06], [-1.99, 2.47, 19.24], [3.97, 9.21, 21.8], [-1.96, 6.77, 22.0], [-2.0, 2.44, 21.98], [-3.96, 4.34, 22.14], [-1.99, 2.5, 24.68], [3.97, 8.7, 25.01], [-3.97, 4.4, 24.83], [-1.89, 6.13, 25.15], [4.08, 10.53, 48.77], [-1.45, 1.95, 48.56], [-5.83, 10.57, 48.62], [2.04, 6.21, 48.62], [5.63, 6.22, 48.56], [6.07, 8.39, 47.12], [-1.83, 4.2, 47.15], [2.09, 4.09, 47.17], [2.02, 8.28, 47.15], [0.13, 16.82, 45.42], [0.13, 4.25, 45.38], [-3.92, 12.54, 45.38], [4.04, 8.56, 45.43], [0.1, 1.95, 44.17], [4.08, 6.24, 44.17], [5.85, 10.54, 42.8], [-5.66, 10.54, 42.8], [1.87, 6.24, 42.8], [-1.68, 14.84, 42.8], [-1.89, 4.09, 41.2], [6.07, 8.39, 41.2], [2.09, 8.39, 41.2], [2.09, 4.09, 41.2], [-7.86, 8.6, 39.63], [0.1, 3.9, 39.62], [-3.88, 12.89, 39.63], [4.08, 8.19, 39.62], [4.09, 10.55, 38.41], [0.11, 6.25, 38.41], [-1.69, 1.94, 36.91], [-6.05, 10.55, 36.92], [2.29, 6.24, 36.91], [-2.08, 14.84, 36.92], [6.07, 8.39, 35.47], [-1.89, 4.1, 35.49], [2.09, 4.09, 35.47], [2.09, 8.39, 35.49], [0.11, 16.83, 33.74], [0.1, 4.25, 33.74], [-3.87, 12.53, 33.74], [4.08, 8.55, 33.74], [0.1, 1.95, 32.51], [4.08, 6.24, 32.51], [5.87, 10.58, 31.13], [-5.65, 10.58, 31.12], [1.84, 6.23, 31.18], [-1.65, 14.84, 31.21], [-1.95, 4.1, 29.42], [6.11, 8.43, 29.58], [2.17, 8.45, 29.67], [2.07, 4.14, 29.53], [0.11, 16.58, 28.06], [0.11, 3.71, 27.94], [4.07, 4.43, 27.96], [4.1, 8.12, 28.12], [0.01, 6.21, 27.03], [0.1, 14.83, 48.77], [-5.43, 6.25, 48.56], [-1.85, 6.27, 48.62], [-1.94, 10.51, 48.62], [1.65, 10.52, 48.56], [2.09, 12.69, 47.12], [-5.81, 8.5, 47.15], [-1.89, 8.39, 47.17], [-1.96, 12.58, 47.15], [4.11, 12.52, 45.42], [-3.85, 8.55, 45.38], [0.06, 8.24, 45.38], [0.06, 12.86, 45.43], [-3.88, 6.24, 44.17], [0.1, 10.54, 44.17], [1.87, 14.84, 42.8], [-1.68, 6.25, 42.8], [-2.11, 10.54, 42.8], [2.3, 10.54, 42.8], [-5.87, 8.39, 41.2], [2.09, 12.69, 41.2], [-1.89, 12.69, 41.2], [-1.89, 8.39, 41.2], [-3.88, 4.3, 39.63], [-3.88, 8.19, 39.62], [0.1, 8.6, 39.63], [0.1, 12.49, 39.62], [0.11, 14.84, 38.41], [-3.87, 10.55, 38.41], [-5.67, 6.24, 36.91], [-2.08, 6.25, 36.92], [-1.69, 10.54, 36.91], [1.9, 10.55, 36.92], [2.09, 12.69, 35.47], [-5.87, 8.39, 35.49], [-1.89, 8.39, 35.47], [-1.89, 12.69, 35.49], [4.09, 12.53, 33.74], [-3.88, 8.55, 33.74], [0.11, 8.23, 33.74], [0.1, 12.85, 33.74], [-3.88, 6.24, 32.51], [0.1, 10.54, 32.51], [1.95, 14.83, 31.04], [-1.7, 6.2, 31.08], [-2.12, 10.64, 31.15], [2.29, 10.66, 31.15], [-5.88, 8.48, 29.51], [2.07, 12.74, 29.37], [-1.85, 12.81, 29.51], [-1.88, 8.46, 29.65], [4.06, 12.33, 27.86], [-3.81, 8.33, 28.0], [0.14, 8.54, 28.13], [0.04, 12.35, 27.89], [-3.24, 10.69, 26.99]], "largest_force_eV_per_A": 0.031}, "notes_on_the_results": {"warnings": ["The slab of AgIn₅Se₈ carries a field, by which its levels are put 0.19 eV higher at the interface than in its middle. The values are less sure for that.", "AgIn₅Se₈'s bare levels, and so the dipole, are those of its partly filled plane, and may be far from a real surface's. So may the line-up, where the crystals hardly bond."]}, "run_times": ["structure search with the learned potential PET-MAD and D3 (224 atoms): 285 s on 16 vCPUs (Intel Xeon).", "r²SCAN+rVV10 potentials and edges of a bulk crystal in our DFT code, 2 runs (4 to 14 atoms): 4 to 7 s each on 16 vCPUs (AMD EPYC).", "HSE06 band edges of a bulk crystal in our DFT code (4 atoms): 20 s on 16 vCPUs (AMD EPYC).", "HSE06 band edges of a bulk crystal in our DFT code (14 atoms): 17 s on 16 vCPUs (AMD EPYC).", "r²SCAN+rVV10 relaxation of a slab in our DFT code, 3 runs (112 to 224 atoms): 84 to 954 s each on 16 vCPUs (AMD EPYC).", "r²SCAN+rVV10 single point of a slab in our DFT code, 3 runs (112 to 224 atoms): 53 to 414 s each on 16 vCPUs (AMD EPYC, Intel Xeon)."]}